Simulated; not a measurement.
{"formula": "Ra3Ni2H12", "space_group": "P-3m1", "property": "magnetic ground state among collinear orders", "method": {"name": "r²SCAN", "program": "dft", "known_error": "On metals of V to Ni other than oxides and halides in our tests, it told rightly whether a magnet has a net moment or is an antiferromagnet in 82 of 96, made strong magnets' net moments 14% too large on average, and gave moments to 13 of 22 that have no magnetic order."}, "notes": ["The moments are spins alone, and a site's is that within a sphere whose radius is about 0.4 of its atom's shortest bond.", "The values with spin–orbit coupling rest on a further run, with no atom moved and the spins started along c. All the others leave it out.", "Nearly all the compounds of Ra from which the hull is built are copies of like elements' compounds, so a missing competing phase is likelier than usual.", "Plain r²SCAN's moments in the antiferromagnetic metals that we tested were about right where the measured ones are large, but 1 to 2 μB too high where those are about 2 μB or less. Plain r²SCAN also gives moments, small or large, to many metals that have no magnetic order."], "caution": "Some of these results are doubtful; see the notes after them.", "values": {"magnetic_order": "antiferromagnetic", "kind_of_order_is_decided_in_this_method": true, "net_moment_μB_per_formula_unit": 0.0, "site_moments_μB": {"Ni": [0.36, -0.36]}, "with_spin_orbit": {"sizes_of_spin_moments_μB": {"Ni": 0.34}}, "without_it_on_the_same_k_points": {"sizes_of_spin_moments_μB": {"Ni": 0.34}}, "list_of_orders": [{"order": "the ground state's order (spins opposed in none of the Ni–Ni pairs at 5.18 Å and all at 5.70 Å)", "energy_meV_per_magnetic_atom": -9.8}, {"order": "spins opposed in all of the Ni–Ni pairs at 5.18 Å and all at 5.70 Å (0.2 μB on Ni)", "energy_meV_per_magnetic_atom": -6.9}, {"order": "no moments", "energy_meV_per_magnetic_atom": 0}]}, "structure": {"cell": {"a": 5.498, "c": 8.779}, "sites": [["Ra", "1a", 0, 0, 0], ["Ra", "2d", "1/3", "2/3", 0.3593], ["Ni", "2d", "1/3", "2/3", 0.7682], ["H", "6i", 0.1966, 0.8034, 0.6679], ["H", "6i", 0.4641, 0.5359, 0.8725]], "relaxed_in": "r²SCAN", "starting_structure": "a guess, made by putting other elements into another crystal's structure, with its cell estimated from like compounds, by learned potentials and a fit to DFT's volumes"}, "ground_state": {"method": "r²SCAN", "program": "dft", "energy_above_hull_meV_per_atom": 35}, "notes_on_the_results": {"notes": ["By their coarse meshes of k-points, the list's energies can be several meV off.", "Spins are parallel out to 5.50 Å, and opposed in all of the Ni–Ni pairs at 5.68 Å and in none at 7.54 Å. The spins form (001) layers 4.1 to 4.7 Å apart, two up and two down. Only some starts reach its moments, and DFT often gives such a metal moments that the real one lacks, so this one's may not be real.", "This is the lowest state found from 15 collinear starts. The list's distances and energies, per Ni, are from rougher runs with fewer k-points, on the structure relaxed from parallel spins. With the two compared states relaxed and with the full k-points, this state lies 11.9 meV per Ni below the state without moments.", "The ground state's bands, in r²SCAN, touch or overlap only slightly, and that functional can close a real gap."]}}